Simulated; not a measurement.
{"title": "He dissolved in HfN, between its sites and at its vacancies", "series": ["He in conducting nitrides, at vacancies", "He in conducting nitrides, between the sites", "Light impurities in HfN, at Hf vacancies", "Light impurities in HfN, at N vacancies", "Light impurities in HfN, between the sites"], "method": "Plane-wave PAW DFT in VASP 6.6.1, in a neutral periodic cell of the ideal crystal, of fixed size, with no spin–orbit coupling. The supercells have no spin, though PBEsol tested the guest's main structures for a moment. The learned potentials PET-MAD-S 1.6 and PET-OMAD-S 1.0 proposed structures and shaped the optimiser's steps, and give none of the values. r²SCAN relaxed them with quicker settings: a coarse 2×2×2 k-mesh, a smearing of 0.2 eV, a cutoff of 400 eV, and softer PAW datasets, some with fewer semicore shells. Those also gave the guest's force constants, by central differences with the host held still. Its final energies are single points at 500 eV, with the recommended or harder datasets, on a 6×6×6 mesh in the coarse mesh's density (Harris's energy), extrapolated from a smearing of 0.1 eV to none. For those each structure was given any symmetry that it had within 0.1 Å, and stretched to those datasets' lattice, which was relaxed at 800 eV. r²SCAN+rVV10, PBEsol and RPBE gave single points at those structures on the coarse mesh, stretched to each one's own lattice (for r²SCAN+rVV10 only to first order, by the pressure), and take r²SCAN's correction for the mesh and its force constants. Each relaxed its own gases and elements.", "search": "Each potential relaxed the guest from starts all over the crystal and within 2.8 Å of each vacancy, and shook the lowest forms. Forms with a neighbour of another element in the vacancy, and the guest at that neighbour's site, were also sought. r²SCAN screened the unlike low ones by single points, and relaxed the likeliest. A lower form can be missed, and the guest meets no other defect or guest. Twenty random cases were searched again, harder and from another seed but with the same potentials. They gave no lower interstitial, and one trap that was 0.04 eV lower. ", "definitions": "A solution energy is that of putting one guest atom in the crystal, in the lowest form found, and is positive where that costs energy. It's static unless it has the zero-point energies, of the guest and the gas alone. At a vacancy the guest may take the empty site or lie beside it, and the removed atom joins its own pure element (hexagonal close-packed Hf; N₂ gas), so those energies are lower in a crystal that is poor in that element, and the sites are not for one equilibrium. A binding energy is that gained when an interstitial guest meets a vacancy that is already there. A solubility is the guests per host atom in equilibrium with 1 bar of each named gas, for an ideal gas and guests that don't meet. Above about −2 it only says how far the guest's activity must fall for the solution to be dilute, and any compound that the guest forms with the host would cap it. Values at a temperature count the guest's own harmonic vibrations and its equivalent places, but not the host's vibrations, expansion, melting or changes of phase, which can be worth a decade or two. A relaxation volume is the defect's swelling of the crystal at a fixed shape: the rise in the cell's pressure times its volume, over the bulk modulus for an even scaling of the perfect crystal. A free crystal's can differ much where the crystal is anisotropic or its atoms shift under pressure, and a small one even in sign. The strain energy is roughly what the even swelling would release, and hasn't been taken off.", "known_errors": "We found no sound measurement for this sort of guest and host, so these values are unchecked. In tests, a still finer mesh moved solution and binding energies by up to 0.07 eV (6%) in eight cases, harder datasets at 600 eV by up to 0.04 eV (1%) in six, and a self-consistent density moved five solution energies by up to 0.03 eV (1%). Seventeen metals' vacancies were within 3% of a second program's. The fine mesh's own correction can be 0.6 eV (20 to 60%), so the other methods, which borrow it, aren't wholly independent. The cell's size wasn't tested. Relaxation volumes come from the coarse mesh, and were up to 12% off for five interstitials, and probably about 20% for copper's vacancy, though one doubtful test gave 50%.", "host": {"name": "HfN", "structure": "rock salt", "space_group": "Fm-3m (225)", "r²SCAN lattice constants, Å": [4.522, 4.522, 4.522], "r²SCAN bulk modulus, under a uniform stretch with no relaxation, GPa": 291, "supercell": "128 sites, about 13 Å or more from their images", "formation energy, eV per atom": {"r²SCAN": -1.92, "r²SCAN+rVV10": -2.01, "PBEsol": -1.9, "RPBE": -1.49}, "r²SCAN mean Bader charges, e": {"Hf": 1.97, "N": -1.97}}, "forms": {"as an interstitial": {"solution energy, eV": {"from He gas": {"static": {"r²SCAN": 4.36, "r²SCAN+rVV10": 4.35, "PBEsol": 4.3, "RPBE": 4.49}, "with zero-point energies": {"r²SCAN": 4.5, "r²SCAN+rVV10": 4.49, "PBEsol": 4.44, "RPBE": 4.63}}}, "agreement": "r²SCAN, r²SCAN+rVV10, PBEsol and RPBE put the static solution energy from He gas from 4.30 to 4.49 eV, a spread of 4% of r²SCAN's value.", "log₁₀ of the solubility in this form": {"under He": {"100 °C": {"r²SCAN": -66.4, "r²SCAN+rVV10": -66.3, "PBEsol": -65.6, "RPBE": -68.2}, "400 °C": {"r²SCAN": -39.8, "r²SCAN+rVV10": -39.7, "PBEsol": -39.3, "RPBE": -40.7}, "800 °C": {"r²SCAN": -27.4, "r²SCAN+rVV10": -27.4, "PBEsol": -27.1, "RPBE": -28.0}}}, "r²SCAN's lowest form": {"form": "The guest lies 1.95 Å from the nearest site, which is one of N.", "guest's nearest atoms' distances, Å": {"N": [2.02, 2.02, 2.02, 2.02], "Hf": [2.07, 2.07, 2.07, 2.07]}, "guest's Bader charge, e": -0.11, "guest's Bader volume, Å³": 3.2, "quanta of the guest's vibrations, meV": [93, 93, 93], "relaxation volume, Å³": 5.0, "strain energy of the fixed cell, eV": 0.02, "atoms around the guest (x y z from it, Å)": "N -1.17 -1.17 -1.17; N -1.17 1.17 1.17; N 1.17 -1.17 1.17; N 1.17 1.17 -1.17; Hf -1.19 -1.19 1.19; Hf -1.19 1.19 -1.19; Hf 1.19 -1.19 -1.19; Hf 1.19 1.19 1.19"}}, "at the Hf vacancy": {"lone vacancy's formation energy, eV": {"r²SCAN": 1.42, "r²SCAN+rVV10": 1.7, "PBEsol": 2.29, "RPBE": 1.2}, "solution energy, with the making of the vacancy, eV": {"from He gas": {"static": {"r²SCAN": 2.15, "r²SCAN+rVV10": 2.37, "PBEsol": 2.98, "RPBE": 2.13}, "with zero-point energies": {"r²SCAN": 2.25, "r²SCAN+rVV10": 2.46, "PBEsol": 3.08, "RPBE": 2.23}}}, "binding energy, eV": {"static": {"r²SCAN": 3.62, "r²SCAN+rVV10": 3.68, "PBEsol": 3.61, "RPBE": 3.56}, "with zero-point energies": {"r²SCAN": 3.67, "r²SCAN+rVV10": 3.72, "PBEsol": 3.66, "RPBE": 3.6}}, "agreement": "r²SCAN, r²SCAN+rVV10, PBEsol and RPBE put the static binding energy from 3.56 to 3.68 eV, a spread of 3% of r²SCAN's value.", "log₁₀ of the vacancies per host atom that would trap half of the guests": {"100 °C": {"r²SCAN": -49.7, "r²SCAN+rVV10": -50.4, "PBEsol": -49.5, "RPBE": -48.8}, "400 °C": {"r²SCAN": -27.7, "r²SCAN+rVV10": -28.1, "PBEsol": -27.6, "RPBE": -27.2}, "800 °C": {"r²SCAN": -17.6, "r²SCAN+rVV10": -17.8, "PBEsol": -17.5, "RPBE": -17.3}}, "in r²SCAN": {"form": "The guest is on a site of Hf, 0.0 Å from its centre.", "guest's nearest atoms' distances, Å": {"N": [2.35, 2.35, 2.35, 2.35, 2.35, 2.35]}, "guest's Bader charge, e": -0.06, "guest's Bader volume, Å³": 5.5, "quanta of the guest's vibrations, meV": [62, 62, 62], "relaxation volume, Å³": -1.5, "strain energy of the fixed cell, eV": 0.0, "atoms around the guest (x y z from it, Å)": "N 2.35 0.00 0.00; N 0.00 2.35 0.00; N 0.00 0.00 -2.35; N 0.00 0.00 2.35; N 0.00 -2.35 0.00; N -2.35 0.00 0.00; Hf 0.00 2.21 2.21; Hf 0.00 -2.21 -2.21; Hf 2.21 0.00 2.21; Hf 2.21 -2.21 0.00; Hf -2.21 0.00 -2.21; Hf -2.21 2.21 0.00; Hf 2.21 2.21 0.00; Hf 2.21 0.00 -2.21; Hf 0.00 2.21 -2.21; Hf -2.21 -2.21 0.00; Hf -2.21 0.00 2.21; Hf 0.00 -2.21 2.21"}}, "at the N vacancy": {"lone vacancy's formation energy, eV": {"r²SCAN": 3.41, "r²SCAN+rVV10": 3.6, "PBEsol": 3.45, "RPBE": 2.6}, "solution energy, with the making of the vacancy, eV": {"from He gas": {"static": {"r²SCAN": 7.02, "r²SCAN+rVV10": 7.19, "PBEsol": 6.91, "RPBE": 6.39}, "with zero-point energies": {"r²SCAN": 7.13, "r²SCAN+rVV10": 7.29, "PBEsol": 7.01, "RPBE": 6.49}}}, "binding energy, eV": {"static": {"r²SCAN": 0.75, "r²SCAN+rVV10": 0.76, "PBEsol": 0.85, "RPBE": 0.71}, "with zero-point energies": {"r²SCAN": 0.78, "r²SCAN+rVV10": 0.8, "PBEsol": 0.88, "RPBE": 0.74}}, "agreement": "r²SCAN, r²SCAN+rVV10, PBEsol and RPBE put the static binding energy from 0.71 to 0.85 eV, a spread of 19% of r²SCAN's value.", "log₁₀ of the vacancies per host atom that would trap half of the guests": {"100 °C": {"r²SCAN": -11.5, "r²SCAN+rVV10": -11.8, "PBEsol": -12.9, "RPBE": -11.0}, "400 °C": {"r²SCAN": -6.9, "r²SCAN+rVV10": -7.0, "PBEsol": -7.7, "RPBE": -6.6}, "800 °C": {"r²SCAN": -4.8, "r²SCAN+rVV10": -4.9, "PBEsol": -5.3, "RPBE": -4.6}}, "in r²SCAN": {"form": "The guest lies 1.21 Å from the nearest site, which is one of N. Site with no atom of its own within 0.7 Å: N (1.2 Å from the guest).", "guest's nearest atoms' distances, Å": {"Hf": [1.97, 1.97, 1.97], "N": [2.3, 2.3, 2.3]}, "guest's Bader charge, e": -0.14, "guest's Bader volume, Å³": 3.8, "quanta of the guest's vibrations, meV": [52, 81, 81], "relaxation volume, Å³": 3.5, "strain energy of the fixed cell, eV": 0.01, "atoms around the guest (x y z from it, Å)": "Hf -0.75 -1.66 -0.75; Hf -0.75 0.75 1.66; Hf 1.66 0.75 -0.75; N 1.56 0.68 1.56; N 1.56 -1.56 -0.68; N -0.68 -1.56 1.56; Hf 1.58 -1.58 1.58; Hf -2.95 0.69 -0.69; Hf -0.69 0.69 -2.95; Hf -0.69 2.95 -0.69; N -0.70 2.99 1.58; N -0.70 -1.58 -2.99; N 1.58 2.99 -0.70; N 1.58 0.70 -2.99; N -2.99 -1.58 -0.70; N -2.99 0.70 1.58"}}}, "run_times": ["a perfect crystal, relaxed in r²SCAN in VASP, 3 runs (2 atoms): 105 to 262 s each on 32 vCPUs (AMD EPYC, Intel Xeon).", "a perfect crystal, relaxed in PBEsol in VASP, 2 runs (2 atoms): 87 to 167 s each on 32 vCPUs (AMD EPYC).", "a perfect crystal, relaxed in RPBE in VASP, 2 runs (2 atoms): 69 to 115 s each on 32 vCPUs (AMD EPYC).", "a perfect crystal, relaxed in r²SCAN+rVV10 in VASP, 2 runs (2 atoms): 176 to 200 s each on 32 vCPUs (AMD EPYC).", "a reference gas, relaxed in r²SCAN in VASP, with its vibrations, 2 runs (1 to 2 atoms): 48 to 351 s each on 16 vCPUs (AMD EPYC).", "a reference gas, relaxed in PBEsol in VASP, with its vibrations, 2 runs (1 to 2 atoms): 33 to 131 s each on 16 vCPUs (AMD EPYC).", "a reference gas, relaxed in RPBE in VASP, with its vibrations, 2 runs (1 to 2 atoms): 43 to 185 s each on 16 vCPUs (AMD EPYC).", "a reference gas, relaxed in r²SCAN+rVV10 in VASP, with its vibrations, 2 runs (1 to 2 atoms): 65 to 1,448 s each on 16 vCPUs (AMD EPYC).", "single points in r²SCAN and r²SCAN+rVV10 in VASP, with Bader charges by critic2, and r²SCAN's levels on the fine mesh, 7 runs (127 to 129 atoms): 4,337 to 9,055 s each on 32 vCPUs (AMD EPYC, Intel Xeon).", "a PBEsol single point in VASP, on the coarse mesh, 7 runs (127 to 129 atoms): 1,061 to 2,064 s each on 16 vCPUs (AMD EPYC).", "a RPBE single point in VASP, on the coarse mesh, 7 runs (127 to 129 atoms): 1,247 to 2,065 s each on 16 vCPUs (AMD EPYC).", "a search for forms and paths with the learned potential PET-MAD-S 1.6, which only proposes structures (129 atoms): 376 s on 8 vCPUs (AMD EPYC).", "a search for forms and paths with the learned potential PET-OMAD-S 1.0, which only proposes structures (129 atoms): 291 s on 8 vCPUs (AMD EPYC).", "the choice of the next runs, with any further paths from the learned potential PET-MAD-S 1.6, 3 runs: 2 s each on 4 vCPUs (AMD EPYC, Intel Xeon).", "a r²SCAN single point in VASP, to screen a proposed structure, 2 runs (129 atoms): 663 to 901 s each on 16 vCPUs (AMD EPYC, Intel Xeon).", "a r²SCAN relaxation in VASP, with the guest's force constants, 3 runs (128 to 129 atoms): 2,134 to 2,503 s each on 32 vCPUs (AMD EPYC, Intel Xeon).", "a r²SCAN search for a saddle in VASP, with the guest's force constants and a descent to its ends (129 atoms): 4,733 s on 32 vCPUs (AMD EPYC).", "PBEsol single points in VASP, with and without spin, 4 runs (128 to 129 atoms): 1,348 to 3,040 s each on 16 vCPUs (AMD EPYC, Intel Xeon).", "a search for single sites' forms with the learned potential PET-MAD-S 1.6, which only proposes structures, 2 runs (127 atoms): 495 to 572 s each on 4 vCPUs (AMD EPYC).", "a search for single sites' forms with the learned potential PET-OMat-S 1.0, which only proposes structures, 2 runs (127 atoms): 479 to 547 s each on 4 vCPUs (AMD EPYC).", "a r²SCAN relaxation in VASP, 2 runs (127 atoms): 927 to 1,387 s each on 32 vCPUs (AMD EPYC).", "a search for the guest's forms at a vacancy with the learned potential PET-MAD-S 1.6, which only proposes structures, 4 runs (128 atoms): 154 to 257 s each on 8 vCPUs (AMD EPYC).", "a search for the guest's forms at a vacancy with the learned potential PET-OMAD-S 1.0, which only proposes structures, 2 runs (128 atoms): 81 to 133 s each on 8 vCPUs (AMD EPYC, Intel Xeon)."]}